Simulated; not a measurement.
{"material": "P4/mmm PdHg(110) on F-43m CdS(110)", "family": "metals on semiconductors and insulators", "design": {"substrate": "CdS F-43m", "film": "PdHg", "fit": 1}, "method": "One abrupt interface between two stoichiometric slabs in vacuum, at 0 K, with the film strained to the substrate. Each crystal was relaxed beforehand in r²SCAN+rVV10 in VASP. The learned potential PET-MAD ranked its faces and endings, and with D3 chose the arrangement, and but for a ferromagnet set the film's thinning and inner displacements and each slab's far face, which DFT holds as they are. r²SCAN+rVV10 in our DFT code (PAW, 480 eV, dipole correction) relaxed up to 6 Å on each side of the interface, and the same atoms of each slab alone, for up to three pairs of endings. The values are those of the pair with the highest work of separation less what its two cuts cost in the potential. Band edges are those of the unstrained bulk crystals in HSE06, plus any spin–orbit shift from r²SCAN in VASP, lined up by the atoms' potentials in each slab's middle, and followed to the interface along any field there.", "check_against_measurements": {"summary": "The barriers were compared with published measurements on 249 pairs, whatever face was measured and with a pair's two barriers related by its measured gap, and were 0.45 eV off for electrons and 0.53 for holes (root mean square), with the largest misses on wide gaps. Their differences between two substrates under one metal beat predicting none, though for electrons only narrowly without the gaps of over 5 eV, but those between two metals on one substrate didn't: they were 0.44 eV off against 0.38, though 70% of those measured at 0.2 eV or more had the right sign. The works were compared with those of 62 pairs, mostly from liquid drops on ceramics or glass and then raised by 28% (the median by which the solid metals' calculated surface energies exceed their liquids' measured surface tensions), and were 0.76 J/m² too high on average, most of all on nitrides, SiC and diamond, and their differences were worse than predicting none (1.04 against 0.54 J/m²). The dipole is unchecked. Where two metals' barriers were calculated to differ by 0.65 eV or more, the measured difference was typically a third of that, so a ranking of metals is the calculation's, and may not hold in real contacts. The 25 electron barriers that were calculated at 0.6 eV or less, with 1.5 eV or more for holes, were 0.5 eV too low on average. About a fifth of the library was added after this comparison: most of its magnets, ordered alloys and semimetals, every crystal of over 24 atoms, and those with Pr, Nd or a noble gas. Eleven electron barriers with those metals, seven of them Cr's, were then 0.77 eV off, or 0.43 without Cr on BN, which was 2.2 eV too low. Three more were stopped unfinished.", "properties": {"electron barrier": {"bar": "missed, with an error in a change of substrate of 0.63 eV, against a bar of 0.40 and 1.31 for predicting no change", "least_change_taken_as_resolved": "0.65 eV"}, "hole barrier": {"bar": "missed, with an error in a change of substrate of 0.80 eV, against a bar of 0.40 and 1.71 for predicting no change", "least_change_taken_as_resolved": "0.8 eV"}}, "failed": {"a barrier's change between two metals on one substrate": "an error of 0.44 eV, against a bar of 0.40 and 0.38 for predicting no change", "work of separation": "an error in a change of 1.04 J/m², against a bar of 0.45 and 0.54 for predicting no change"}}, "known_limit": "Against measurements of liquid metals on crystals with a gap, this method's works of separation did worse than predicting no change. They are those of ideal, clean faces, and can be many times the measured ones, above all on diamond, SiC and nitrides. Our DFT code often warns that a k-mesh, which is shifted off Γ, lacks the crystal's symmetry. For 107 bulk crystals with that warning, the HSE06 gaps were within 0.1 eV of VASP's. Its effect on the slabs is untested.", "warnings": ["Nothing tests whether the two crystals would react, or whether this interface could be grown. Other faces, endings or oxygen contents can give very different values."], "substrate": {"formula": "CdS", "space_group": "F-43m", "lattice_lengths_A": [5.862, 5.862, 5.862], "face": "(110)", "cells_in_the_ending": 1, "outer_planes_before_relaxing": "CdS, CdS at 2.1 Å", "hse06_gap_eV": 2.11, "spin_orbit_coupling_included": true, "bare_ionisation_energy_eV": 6.69, "bare_electron_affinity_eV": 4.58}, "film": {"formula": "PdHg", "space_group": "P4/mmm", "lattice_lengths_A": [3.03, 3.03, 3.791], "face": "(110)", "cells_in_the_ending": 1, "outer_planes_before_relaxing": "PdHg, PdHg at 2.1 Å", "bare_work_function_eV": 4.58}, "fit": "3 cells of PdHg(110) on 2 of CdS(110), with [1-10] along [1-10], in 48.6 Å² and 80 atoms; the film is strained by +3.1% and −3.3% in the plane and +0.4% along its normal", "values": {"electron_barrier_eV": 0.35, "hole_barrier_eV": 1.76, "work_of_separation_J_per_m2": 0.79, "shortest_distance_across_A": 2.55, "interface_dipole_eV": -0.35}, "standard_errors": {}, "definitions": {"electron_barrier_eV": "The substrate's conduction edge less the Fermi level.", "hole_barrier_eV": "The Fermi level less the substrate's valence edge.", "work_of_separation_J_per_m2": "The energy to part the interface into two relaxed slabs, with the film still strained.", "shortest_distance_across_A": "The shortest distance between an atom of the substrate and one of the film.", "interface_dipole_eV": "How far joining raises the film's levels against the substrate's, from where a common vacuum level puts them."}, "search": ["the learned potential PET-MAD, with D3's dispersion, relaxed 32 placings, and has a work of separation of 0.80 J/m² for this one", "CdS ends, before relaxing and in one cell of its face, in CdS, CdS at 2.1 Å", "PdHg ends, before relaxing and in one cell of its face, in PdHg, PdHg at 2.1 Å"], "other_endings": [], "bonding": "shortest distance across 2.55 Å (Pd–S, the film's atom first); contacts within 1.17 times their covalent radii and 0.7 Å of both atoms' shortest: Pd–S 4.1 per nm² at 2.55–2.64 Å, Hg–Cd 4.1 per nm² at 2.78–2.80 Å, Pd–Cd 4.1 per nm² at 2.86–2.93 Å", "structure": {"cell_A": [[4.145, 0.0, 0.0], [0.0, 11.724, 0.0], [0.0, 0.0, 48.0]], "symbols": "Cd S Cd S Cd S Cd S Cd S Cd S Cd S Cd S Cd S Cd S Cd S Cd S Cd S Cd S Cd S Cd S Cd S Cd S Cd S Cd S Cd S Cd S Pd Hg Pd Hg Pd Hg Pd Hg Pd Hg Pd Hg Pd Hg Pd Hg Pd Hg Pd Hg Pd Hg Pd Hg Pd Hg Pd Hg Pd Hg Pd Hg Pd Hg Pd Hg", "substrate_atoms": 44, "positions_from_the_learned_potential_A": [[0.01, 0.44, 7.64], [2.08, 1.59, 6.99], [2.08, 2.96, 9.09], [0.01, 4.42, 9.26], [0.0, 0.05, 11.32], [2.08, 1.51, 11.23], [2.07, 2.93, 13.33], [0.0, 4.4, 13.33], [0.0, 0.0, 15.41], [2.07, 1.47, 15.41], [2.07, 2.93, 17.48], [0.0, 4.4, 17.48], [0.0, 0.0, 19.55], [2.07, 1.47, 19.55], [2.07, 2.93, 21.62], [0.0, 4.4, 21.62], [0.01, 0.05, 23.64], [2.08, 1.49, 23.71], [2.1, 2.89, 25.84], [0.03, 4.35, 25.72], [4.11, 11.54, 27.86], [1.95, 1.51, 27.93], [0.01, 6.3, 7.64], [2.08, 7.45, 6.99], [2.08, 8.83, 9.09], [0.01, 10.28, 9.26], [0.0, 5.91, 11.32], [2.08, 7.37, 11.23], [2.07, 8.79, 13.33], [0.0, 10.26, 13.33], [0.0, 5.86, 15.41], [2.07, 7.33, 15.41], [2.07, 8.79, 17.48], [0.0, 10.26, 17.48], [0.0, 5.86, 19.55], [2.07, 7.33, 19.55], [2.07, 8.79, 21.62], [0.0, 10.26, 21.62], [4.12, 5.86, 23.67], [2.05, 7.32, 23.69], [2.0, 8.84, 25.7], [4.08, 10.28, 25.72], [0.24, 5.97, 27.58], [2.3, 7.44, 27.8], [3.61, 6.81, 40.62], [1.54, 8.76, 41.01], [1.54, 6.81, 38.64], [3.61, 8.76, 38.64], [3.61, 6.81, 36.51], [1.54, 8.76, 36.51], [1.54, 6.81, 34.34], [3.61, 8.74, 34.36], [3.62, 6.81, 32.18], [1.54, 8.7, 32.14], [1.44, 6.78, 30.06], [3.62, 8.96, 29.79], [3.61, 10.72, 40.62], [1.54, 0.94, 41.01], [1.54, 10.72, 38.64], [3.61, 0.95, 38.64], [3.61, 10.72, 36.51], [1.54, 0.95, 36.51], [1.53, 10.67, 34.38], [3.61, 0.93, 34.41], [3.59, 10.65, 32.28], [1.53, 0.97, 32.36], [1.48, 10.78, 30.23], [3.58, 1.01, 30.3], [3.61, 2.9, 40.62], [1.54, 4.85, 41.01], [1.54, 2.9, 38.64], [3.61, 4.86, 38.64], [3.61, 2.9, 36.51], [1.54, 4.86, 36.51], [1.54, 2.94, 34.4], [3.61, 4.89, 34.37], [3.61, 2.96, 32.32], [1.53, 4.87, 32.16], [1.52, 2.84, 30.11], [3.58, 4.7, 29.96]], "relaxed_positions_A": [[0.01, 0.44, 7.64], [2.08, 1.59, 6.99], [2.08, 2.96, 9.09], [0.01, 4.42, 9.26], [0.0, 0.05, 11.32], [2.08, 1.51, 11.23], [2.07, 2.93, 13.33], [0.0, 4.4, 13.33], [0.0, 0.0, 15.41], [2.07, 1.47, 15.41], [2.07, 2.93, 17.48], [0.0, 4.4, 17.48], [0.0, 0.0, 19.55], [2.07, 1.47, 19.55], [2.07, 2.93, 21.62], [0.0, 4.4, 21.62], [0.01, 0.05, 23.66], [2.09, 1.5, 23.71], [2.1, 2.9, 25.84], [0.03, 4.38, 25.73], [4.14, 11.55, 27.87], [1.98, 1.51, 27.91], [0.01, 6.3, 7.64], [2.08, 7.45, 6.99], [2.08, 8.83, 9.09], [0.01, 10.28, 9.26], [0.0, 5.91, 11.32], [2.08, 7.37, 11.23], [2.07, 8.79, 13.33], [0.0, 10.26, 13.33], [0.0, 5.86, 15.41], [2.07, 7.33, 15.41], [2.07, 8.79, 17.48], [0.0, 10.26, 17.48], [0.0, 5.86, 19.55], [2.07, 7.33, 19.55], [2.07, 8.79, 21.62], [0.0, 10.26, 21.62], [4.12, 5.86, 23.68], [2.05, 7.32, 23.68], [1.98, 8.84, 25.7], [4.07, 10.28, 25.71], [0.23, 5.96, 27.64], [2.29, 7.43, 27.77], [3.61, 6.8, 40.64], [1.54, 8.75, 41.03], [1.53, 6.8, 38.66], [3.61, 8.75, 38.66], [3.61, 6.8, 36.53], [1.54, 8.75, 36.53], [1.54, 6.79, 34.34], [3.61, 8.72, 34.39], [3.62, 6.8, 32.22], [1.54, 8.7, 32.18], [1.45, 6.79, 30.1], [3.6, 8.88, 29.88], [3.61, 10.7, 40.64], [1.54, 0.93, 41.03], [1.53, 10.71, 38.66], [3.61, 0.94, 38.66], [3.61, 10.71, 36.53], [1.54, 0.94, 36.53], [1.53, 10.66, 34.38], [3.61, 0.92, 34.44], [3.59, 10.65, 32.32], [1.53, 0.96, 32.36], [1.46, 10.74, 30.27], [3.58, 0.99, 30.33], [3.61, 2.89, 40.64], [1.54, 4.84, 41.03], [1.53, 2.89, 38.66], [3.61, 4.84, 38.66], [3.61, 2.89, 36.53], [1.54, 4.84, 36.53], [1.54, 2.93, 34.41], [3.61, 4.88, 34.38], [3.61, 2.94, 32.36], [1.54, 4.86, 32.17], [1.52, 2.83, 30.15], [3.58, 4.68, 30.0]], "largest_force_eV_per_A": 0.01}, "run_times": ["structure search with the learned potential PET-MAD and D3 (80 atoms): 94 s on 16 vCPUs (AMD EPYC).", "r²SCAN+rVV10 potentials and edges of a bulk crystal in our DFT code (2 atoms): 13 s on 16 vCPUs (Intel Xeon).", "HSE06 band edges of a bulk crystal in our DFT code (2 atoms): 7 s on 16 vCPUs (Intel Xeon).", "r²SCAN+rVV10 relaxation of a slab in our DFT code, 3 runs (36 to 80 atoms): 25 to 212 s each on 16 vCPUs (AMD EPYC).", "r²SCAN+rVV10 single point of a slab in our DFT code, 3 runs (36 to 80 atoms): 49 to 245 s each on 16 vCPUs (AMD EPYC, Intel Xeon)."]}